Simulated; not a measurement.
{"formula": "YRhTeO6", "space_group": "P-31c", "property": "orbital make-up of the electronic states", "method": {"name": "r²SCAN, with Löwdin's projections of the states", "program": "our DFT code", "known_error": "In our tests on 61 crystals, our DFT code and VASP agreed within 0.05 eV on a centre and 1 point on a share nine times in ten, but another choice of orbitals often changes a share by 10 to 60% of itself, and typically moves a centre by 0.1 eV, or by 0.3 for an early metal's d and 0.7 for a metal's p."}, "notes": ["Our DFT code projects the states on free atoms' orbitals, made orthogonal by Löwdin's method, and our own script averages over energy, so counts and shares are approximate.", "A shell's centre is the mean energy of the middle 80% of its filled states, over all its element's atoms, and its marks are the means around their 10% and 90% points. Its count includes its share of the bonds, so a formally empty shell has one too.", "What a shell has below the lowest energy that is counted, as in the 2s bands of N, O and F, is left out, so its count can be short.", "Energies are from the valence-band top, and states are counted down to −12 eV, or −17 for Te 5s. A shell may have gaps between its marks, so its centre is a mean and needn't be a level. Weight in a distant band can pull a mark far out, and the centre too.", "The shares of the highest filled and the lowest empty state are means over any states that are degenerate with them. Those within 0.3 eV can differ, since a flatter band nearby can outweigh that state.", "The rest of the states lies in shells that aren't named, such as most elements' outer s, or in no orbital, as between the atoms. Most metals' empty p shells aren't projected on, so their neighbours' counts and shares take in part of that weight.", "The d shell of Y is wide enough to take in part of the neighbours' states, so its weight in the filled states can be too high.", "These states are calculated without spin–orbit coupling, which would split Te 5p.", "The remaining notes are on the crystal's structure and ground state.", "In our tests on compounds of Rh, Ir, Pd, Pt or Au with oxygen or a halogen, the gap in r²SCAN was typically 30 to 50% narrower than HSE06's, which may itself be too wide."], "structure": {"cell": {"a": 5.188, "c": 9.68}, "sites": [["Y", "2b", 0, 0, 0], ["Rh", "2c", "1/3", "2/3", 0.25], ["Te", "2d", "2/3", "1/3", 0.25], ["O", "12i", 0.0137, 0.3637, 0.6392]], "relaxed_in": "r²SCAN", "starting_structure": "a guess, made by putting other elements into another crystal's structure, and relaxing or resizing it with learned potentials"}, "values": {"filled_shells": {"Y 4d": {"electrons_per_atom": 1.0, "centre_eV": -4.36, "lower_mark_eV": -7.1, "upper_mark_eV": -1.6}, "Rh 4d": {"electrons_per_atom": 7.3, "centre_eV": -2.05, "lower_mark_eV": -6.0, "upper_mark_eV": -0.1}, "Te 5s": {"electrons_per_atom": 0.8, "centre_eV": -10.43, "lower_mark_eV": -10.7, "upper_mark_eV": -5.3}, "Te 5p": {"electrons_per_atom": 1.2, "centre_eV": -6.72, "lower_mark_eV": -7.1, "upper_mark_eV": -4.3}, "O 2p": {"electrons_per_atom": 4.9, "centre_eV": -3.88, "lower_mark_eV": -6.7, "upper_mark_eV": -1.7}}, "shares_within_0.3_eV_of_the_valence_band_top_percent": {"Rh 4d": 64, "O 2p": 32, "Y 4d": 1, "Te 5p": 1, "the rest": 1}, "shares_within_0.3_eV_of_the_conduction_band_bottom_percent": {"Rh 4d": 51, "O 2p": 27, "Y 4d": 7, "Te 5s": 3, "Te 5p": 2, "the rest": 10}, "shares_of_the_highest_filled_state_percent": {"Rh 4d": 60, "O 2p": 37, "Y 4d": 1, "the rest": 1}, "shares_of_the_lowest_empty_state_percent": {"Rh 4d": 53, "O 2p": 24, "Y 4d": 6, "Te 5p": 3, "Te 5s": 3, "the rest": 12}}, "ground_state": {"method": "r²SCAN", "program": "our DFT code", "energy_above_hull_meV_per_atom": 0, "magnetic_order": "none"}, "run_times": {"this_property": ["Our DFT code, r²SCAN single point with density of states (18 atoms, 108 k-points, 1,014-point k-mesh for the density of states): 15 s on 16 vCPUs (AMD EPYC)."]}}